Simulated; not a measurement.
{"formula": "Ta2Nb3", "space_group": "C2/m", "property": "orbital make-up of the electronic states", "method": {"name": "r²SCAN, with Löwdin's projections of the states", "program": "our DFT code", "known_error": "In our tests on 61 crystals, our DFT code and VASP agreed within 0.05 eV on a centre and 1 point on a share nine times in ten, but another choice of orbitals often changes a share by 10 to 60% of itself, and typically moves a centre by 0.1 eV, or by 0.3 for an early metal's d and 0.7 for a metal's p."}, "notes": ["Our DFT code projects the states on free atoms' orbitals, made orthogonal by Löwdin's method, and our own script averages over energy, so counts and shares are approximate.", "A shell's centre is the mean energy of the middle 80% of its filled states, over all its element's atoms, and its marks are the means around their 10% and 90% points. Its count includes its share of the bonds, so a formally empty shell has one too.", "Energies are from the Fermi level, and states are counted down to −17 eV. A shell may have gaps between its marks, so its centre is a mean and needn't be a level. Weight in a distant band can pull a mark far out, and the centre too.", "Densities of states are of both spins, and are converged to about 5%, except beside narrow peaks and in dips. Those at the Fermi level are averaged over about 0.1 eV, so beside a steep edge they take in its tail.", "The rest of the states lies in shells that aren't named, such as most elements' outer s, or in no orbital, as between the atoms. Most metals' empty p shells aren't projected on, so their neighbours' counts and shares take in part of that weight.", "These states are calculated without spin–orbit coupling, which would split Ta 5d."], "values": {"filled_shells": {"Ta 5d": {"electrons_per_atom": 3.9, "centre_eV": -1.7, "lower_mark_eV": -3.4, "upper_mark_eV": -0.3}, "Nb 4d": {"electrons_per_atom": 4.3, "centre_eV": -1.66, "lower_mark_eV": -3.5, "upper_mark_eV": -0.3}}, "states_at_the_fermi_level_per_eV_per_atom": 1.24, "mean_states_per_eV_per_atom_in_ranges_from_the_fermi_level": {"−1.5 to 0 eV": 1.52, "−0.3 to 0 eV": 1.61, "0 to 0.3 eV": 1.1, "0 to 1.5 eV": 0.62}, "shares_at_the_fermi_level_percent": {"Nb 4d": 51, "Ta 5d": 35, "the rest": 15}, "states_at_the_fermi_level_per_eV_per_atom_of_its_element": {"Ta 5d": 1.07, "Nb 4d": 1.05}}, "structure": {"cell": {"a": 14.029, "b": 4.659, "c": 5.733, "beta": 105.82}, "sites": [["Ta", "4i", 0.1014, 0, 0.1564], ["Ta", "4i", 0.3032, 0, 0.4562], ["Nb", "4i", 0.0991, 0, 0.6519], ["Nb", "4i", 0.2967, 0, 0.9468], ["Nb", "4i", 0.496, 0, 0.2451]], "relaxed_in": "r²SCAN", "starting_structure": "a guess, made by putting other elements into another crystal's structure, and relaxing or resizing it with learned potentials"}, "ground_state": {"method": "r²SCAN", "program": "our DFT code", "energy_above_hull_meV_per_atom": 0, "magnetic_order": "none"}, "notes_on_the_results": {"notes": ["Within 1.5 eV of the Fermi level the density of states, per eV and atom and averaged over about 0.1 eV, is highest (2.10) at the lower end of that range. Within 1.5 eV of the Fermi level it is lowest (0.34) at +1.20 eV."]}, "run_times": {"this_property": ["Our DFT code, r²SCAN single point with density of states (10 atoms, 448 k-points, 2,700-point k-mesh for the density of states): 68 s on 16 vCPUs (AMD EPYC)."]}}